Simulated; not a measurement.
{"series": "Competing phases: perovskite SrZrO₃ with 6 M for Zr in 8 formula units, with its cations in a quasi-random order, stress-free", "what_changes": "M", "about": "These values are gathered from the members' own records, and the series may have further members that aren't given here. A pair of members is compared in the methods that have both. The methods disagree on it if two put it in opposite orders, each by more than any stated margin, and it's otherwise too close to tell if one is within that margin. Signs are counted likewise. A percentage is null where the mean size is within the margin. Agreement between methods doesn't show that they're right.", "quantities": [{"quantity": "its energy over the compounds into which it could split, in meV per formula unit", "methods_and_checks": ["DFT in VASP at 0 K, in small ordered cells, from structures that the learned potential PET-MAD proposed. Each functional has its own relaxations, but for HSE06, which is on the r²SCAN+rVV10 structures. For such cells it has no check against measurements. A doped cell is one arrangement in one shape of cell, either of which can decide the sign of a change."], "members": [{"member": "Hf", "note": "As the cell repeats, its remaining Zr atoms form endless rows of sites under 4 Å apart.", "r²SCAN+rVV10": 1.3, "PBEsol": 0.5, "LDA": 0.6, "HSE06": -0.4}, {"member": "Sn", "note": "As the cell repeats, its remaining Zr atoms form endless rows of sites under 4 Å apart.", "r²SCAN+rVV10": -28.3, "PBEsol": -32.3, "LDA": -32.4, "HSE06": -27.4}], "agreement": {"margin": 1.5, "all methods": {"on_each_member's_sign": {"agree": 1, "disagree": 0, "too_close_to_tell": 1}, "on_each_pair's_order": {"agree": 1, "disagree": 0}}, "PBEsol against r²SCAN+rVV10": {"on_each_member's_sign": {"agree": 1, "disagree": 0, "too_close_to_tell": 1}, "on_each_pair's_order": {"agree": 1, "disagree": 0}, "mean_difference": -2.4, "mean_absolute_difference_as_percent_of_the_mean_size": 16.2, "mean_absolute_difference_in_changes_between_members_as_percent_of_their_mean_size": 10.8}, "LDA against r²SCAN+rVV10": {"on_each_member's_sign": {"agree": 1, "disagree": 0, "too_close_to_tell": 1}, "on_each_pair's_order": {"agree": 1, "disagree": 0}, "mean_difference": -2.4, "mean_absolute_difference_as_percent_of_the_mean_size": 16.2, "mean_absolute_difference_in_changes_between_members_as_percent_of_their_mean_size": 11.5}, "HSE06 against r²SCAN+rVV10": {"on_each_member's_sign": {"agree": 1, "disagree": 0, "too_close_to_tell": 1}, "on_each_pair's_order": {"agree": 1, "disagree": 0}, "mean_difference": -0.4, "mean_absolute_difference_as_percent_of_the_mean_size": 8.8, "mean_absolute_difference_in_changes_between_members_as_percent_of_their_mean_size": 8.8}}}]}